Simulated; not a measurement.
{"subject": "Diffusion of Cu in place of Si, with one Si vacancy, along the (211) twin boundary of MoSi2 (C11b)", "series": ["Vacancies, alone or with a guest, diffusing along the (211) twin boundary of MoSi2 (C11b), in which the moving element changes", "Diffusion of Cu in place of Si, with one Si vacancy, along grain boundaries of MoSi2 (C11b), in which the boundary changes"], "method": "Plane-wave PAW r²SCAN, at a cutoff of 450 eV, with no spin–orbit coupling, zero-point energy, tunnelling or entropy. The periodic cell has 162 sites and one defect, 8.4 Å from its images. Its size is fixed, as are the atoms at its second boundary, 12.9 Å away. The perfect crystal's cell has 81 sites, and meshes that are about as dense. The perfect crystal's lowest form was also relaxed in r²SCAN in a cell of 432 sites. That changes its lowest energy by -0.67 eV in r²SCAN, -0.64 eV in PBEsol and -0.63 eV in RPBE, and the segregation energies count from there. The perfect crystal's barriers are still the smaller cell's. A learned potential proposed the defect's forms and the hops between them, some of several atoms at once, within about 4.5 Å of the boundary. An optimiser of ours then relaxed on r²SCAN's forces the forms that might be lowest, and the forms and saddles of the lowest routes, aiming at 0.03 eV/Å, on 4 k-points and with a Gaussian smearing of 0.25 eV. Those runs had no spin. Hops in which atoms pass from site to site in a ring round the cell, or that take an antisite about half its width from the rest of the defect, were left out. Each relaxed hop was traced from end to end, in steps that move no atom by more than about 1 Å, so a short one may have no points but its ends and its top. No frequencies were calculated. Each energy is a single point on 27 k-points, with a search for lower electronic states, extrapolated from a smearing of 0.15 eV. There the program solves a few k-points and interpolates to the rest, and the search's trials take a coarser mesh. The other methods are such single points on r²SCAN's deciding structures, on 27 k-points, scaled to their own volume of MoSi2: PBEsol (360 eV, lengths × 0.9978) and RPBE (360 eV, lengths × 1.0101). Lengths, charges and moments are r²SCAN's. A route is a chain of hops that carries Cu on without end, at least partly along the named direction, and its migration barrier is its highest point over that defect's lowest form. A guest and its vacancy or extra atom travel together, within about half the cell's width, so routes on which they part are left out. Of the host's atoms only Si was sent from site to site, so forms and routes with antisites weren't sought, though any that turned up count. They could raise or lower the barrier. Each migration barrier counts from the lowest state in its own cell, so where the boundary binds the mover it can have a higher one than the crystal and still carry more.", "known_errors": "In random cases without a gap, a second search, twice as hard and on another potential, changed the easiest direction's value by 0.03 eV on average (2% of the mean value), and by over 0.1 eV in 4 of 32, and the other direction's by 0.02 eV on average (1% of the mean value), and by over 0.1 eV in 3 of 32. In tests, mostly of metals' grain boundaries, a new search in a cell of about twice the area changed the easiest direction's value by 0.15 eV on average (8% of the mean value), and by over 0.1 eV in 7 of 12, and the other direction's by 0.13 eV on average (6% of the mean value), and by over 0.1 eV in 3 of 11. One ordered boundary or interface at 0 K isn't a real one, which is more disordered and has many routes. In MoSi2 and WSi2 a defect's energy can converge slowly with the cell's size. So a weak binding's sign may differ at a lower coverage. ", "lab_check": "Too few measurements could be compared to pass or fail our migration barriers in conducting compounds. The mean error of r²SCAN was 1.56 eV for 3 loosely measured activation energies of guests in films of TiN (205% of their size, with all of ours too high). Such measurements disagree widely, and a film may have open gaps between its grains.", "clean_boundary": {"method": "r²SCAN", "crystal": "C11b", "disorientation_deg": 42.11, "energy_J_m2": 1.551, "excess_volume_A": 0.22, "work_of_separation_J_m2": 3.24, "roomiest_hole_radius_A": 2.23, "roomiest_hole_radius_in_the_bulk_A": 1.73, "repeat_in_coincidence_cells": 1, "found_by": "A search of 886 trials on interatomic potentials, ranked by the learned PET-MAD, varied the grains' slide, the boundary's number of atoms and its repeat, at the crystal's composition. r²SCAN relaxed the lowest candidates, and this is the lowest of those that ended soundly, or the simplest that ties with it."}, "in_the_perfect_crystal": [{"defect": "Cu in place of Si, with one Si vacancy", "searched": {"PET-MAD": {"starts": 42, "forms": 12, "paths": 11}, "r²SCAN": {"forms": 7, "paths": 2}}, "forms": [{"form": "A", "Cu": {"neighbours_A": {"Si": [2.45, 2.45, 2.53, 2.58, 3.15, 3.15, 3.18, 3.18], "Mo": [2.65, 2.68, 2.7, 2.7, 2.73]}, "next_atom_beyond_those_A": 4.11, "Voronoi_volume_A3": 14.7, "from_the_nearest_Si_site_A": 0.09, "Bader_charge_e": -0.15}, "emptiest_Si_site_before_it_was_emptied": {"neighbours_A": {"Si": [2.58, 2.63, 2.63, 2.63, 2.63, 3.2, 3.2, 3.2, 3.2], "Mo": [2.6, 2.6, 2.6, 2.6, 2.62]}, "next_atom_beyond_those_A": 4.11, "Voronoi_volume_A3": 13.4}, "nearest_atom_to_that_site_now_A": 2.48, "Cu_to_that_A": 2.56, "over_the_lowest_form_eV": {"r²SCAN": 0.0}}, {"form": "B", "Cu": {"neighbours_A": {"Si": [2.52, 2.52, 2.52, 2.52, 2.54, 3.17, 3.17, 3.18, 3.18], "Mo": [2.65, 2.69, 2.69, 2.69, 2.69]}, "next_atom_beyond_those_A": 4.07, "Voronoi_volume_A3": 13.2, "from_the_nearest_Si_site_A": 0.06, "Bader_charge_e": -0.18}, "emptiest_Si_site_before_it_was_emptied": {"neighbours_A": {"Si": [2.58, 2.63, 2.63, 2.63, 2.63, 3.2, 3.2, 3.2, 3.2], "Mo": [2.6, 2.6, 2.6, 2.6, 2.62]}, "next_atom_beyond_those_A": 4.11, "Voronoi_volume_A3": 13.4}, "nearest_atom_to_that_site_now_A": 2.48, "Cu_to_that_A": 6.36, "over_the_lowest_form_eV": {"r²SCAN": 0.13}}, {"form": "C", "Cu": {"neighbours_A": {"Si": [2.52, 2.52, 2.52, 2.52, 2.53, 3.16, 3.17, 3.17, 3.17], "Mo": [2.65, 2.69, 2.69, 2.69, 2.69]}, "next_atom_beyond_those_A": 4.07, "Voronoi_volume_A3": 13.1, "from_the_nearest_Si_site_A": 0.05, "Bader_charge_e": -0.18}, "emptiest_Si_site_before_it_was_emptied": {"neighbours_A": {"Si": [2.58, 2.63, 2.63, 2.63, 2.63, 3.2, 3.2, 3.2, 3.2], "Mo": [2.6, 2.6, 2.6, 2.6, 2.62]}, "next_atom_beyond_those_A": 4.11, "Voronoi_volume_A3": 13.4}, "nearest_atom_to_that_site_now_A": 2.46, "Cu_to_that_A": 6.1, "over_the_lowest_form_eV": {"r²SCAN": 0.16}}, {"form": "D", "Cu": {"neighbours_A": {"Si": [2.47, 2.48, 2.5, 2.56, 2.56], "Mo": [2.66, 2.66, 2.67, 2.73, 2.73]}, "next_atom_beyond_those_A": 3.17, "Voronoi_volume_A3": 13.3, "from_the_nearest_Si_site_A": 0.09, "Bader_charge_e": -0.21}, "emptiest_Si_site_before_it_was_emptied": {"neighbours_A": {"Si": [2.58, 2.63, 2.63, 2.63, 2.63, 3.2, 3.2, 3.2, 3.2], "Mo": [2.6, 2.6, 2.6, 2.6, 2.62]}, "next_atom_beyond_those_A": 4.11, "Voronoi_volume_A3": 13.4}, "nearest_atom_to_that_site_now_A": 2.47, "Cu_to_that_A": 3.12, "over_the_lowest_form_eV": {"r²SCAN": 0.32}}], "main_hops": [{"hop": 1, "between_forms": ["A", "A"], "atoms_that_move_A": [["Cu", 2.5]], "Cu_at_the_top": {"neighbours_A": {"Mo": [2.46, 2.46], "Si": [2.53, 2.53, 2.53, 2.53]}, "next_atom_beyond_those_A": 3.19, "Voronoi_volume_A3": 16.3, "Bader_charge_e": -0.02}, "top_over_its_two_ends_eV": {"r²SCAN": [0.34, 0.34]}, "top_over_the_lowest_form_eV": {"r²SCAN": 0.34}}, {"hop": 2, "between_forms": ["D", "A"], "atoms_that_move_A": [["Si", 2.52]], "Si_at_the_top": {"neighbours_A": {"Cu": [2.33], "Mo": [2.39, 2.4], "Si": [2.42]}, "next_atom_beyond_those_A": 2.8, "Voronoi_volume_A3": 16.4, "Bader_charge_e": 0.05}, "top_over_its_two_ends_eV": {"r²SCAN": [0.27, 0.59]}, "top_over_the_lowest_form_eV": {"r²SCAN": 0.59}}], "lowest_route_in_any_direction": {"hops_in_a_repeat": 10, "repeat_A": 4.53, "highest_hop": 2}}], "at_the_boundary": [{"defect": "Cu in place of Si, with one Si vacancy", "searched": {"PET-MAD": {"starts": 169, "forms": 149, "paths": 291}, "r²SCAN": {"forms": 27, "paths": 23, "further_tops_looked_at": 6}}, "forms": [{"form": "A", "Cu": {"height_A": 0.11, "neighbours_A": {"Si": [2.4, 2.48, 2.62, 2.79, 2.92], "Mo": [2.66, 2.76, 2.76, 2.8]}, "next_atom_beyond_those_A": 3.1, "Voronoi_volume_A3": 15.6, "from_the_nearest_Si_site_A": 0.15, "Bader_charge_e": -0.06}, "emptiest_Si_site_before_it_was_emptied": {"height_A": 1.23, "neighbours_A": {"Si": [2.45, 2.5, 2.61, 2.68, 2.73], "Mo": [2.47, 2.61, 2.61, 2.67]}, "next_atom_beyond_those_A": 3.04, "Voronoi_volume_A3": 13.9}, "nearest_atom_to_that_site_now_A": 2.19, "Cu_to_that_A": 2.65, "over_the_lowest_form_eV": {"r²SCAN": 0.0}}, {"form": "B", "Cu": {"height_A": 0.03, "neighbours_A": {"Si": [2.4, 2.49, 2.78, 2.8, 2.83], "Mo": [2.84, 2.86, 2.9, 2.92, 2.94]}, "next_atom_beyond_those_A": 3.48, "Voronoi_volume_A3": 17.1, "from_the_nearest_Si_site_A": 1.25, "Bader_charge_e": 0.02, "moment_muB": 0.06}, "emptiest_Si_site_before_it_was_emptied": {"height_A": 1.23, "neighbours_A": {"Si": [2.45, 2.5, 2.61, 2.68, 2.73], "Mo": [2.47, 2.61, 2.61, 2.67]}, "next_atom_beyond_those_A": 3.04, "Voronoi_volume_A3": 13.9}, "nearest_atom_to_that_site_now_A": 1.32, "Cu_to_that_A": 1.32, "over_the_lowest_form_eV": {"r²SCAN": 0.03}}, {"form": "C", "Cu": {"height_A": 0.01, "neighbours_A": {"Si": [2.23, 2.25, 2.26, 2.28], "Mo": [2.59, 2.7, 2.72, 2.74, 2.8]}, "next_atom_beyond_those_A": 3.43, "Voronoi_volume_A3": 12.9, "from_the_nearest_Si_site_A": 1.71, "Bader_charge_e": -0.71}, "emptiest_Si_site_before_it_was_emptied": {"height_A": 1.23, "neighbours_A": {"Si": [2.45, 2.5, 2.61, 2.68, 2.73], "Mo": [2.47, 2.61, 2.61, 2.67]}, "next_atom_beyond_those_A": 3.04, "Voronoi_volume_A3": 13.9}, "nearest_atom_to_that_site_now_A": 2.28, "Cu_to_that_A": 5.03, "over_the_lowest_form_eV": {"r²SCAN": 0.24}}, {"form": "D", "Cu": {"height_A": 0.05, "neighbours_A": {"Si": [2.37, 2.4]}, "next_atom_beyond_those_A": 2.65, "Voronoi_volume_A3": 15.5, "from_the_nearest_Si_site_A": 0.1, "Bader_charge_e": -0.15}, "emptiest_Si_site_before_it_was_emptied": {"height_A": 1.23, "neighbours_A": {"Si": [2.45, 2.5, 2.61, 2.68, 2.73], "Mo": [2.47, 2.61, 2.61, 2.67]}, "next_atom_beyond_those_A": 3.04, "Voronoi_volume_A3": 13.9}, "nearest_atom_to_that_site_now_A": 2.11, "Cu_to_that_A": 2.65, "over_the_lowest_form_eV": {"r²SCAN": 0.26}}, {"form": "E", "Cu": {"height_A": 0.13, "neighbours_A": {"Si": [2.31, 2.31, 2.42, 2.51, 2.73], "Mo": [2.47, 2.52, 2.63, 2.72]}, "next_atom_beyond_those_A": 3.49, "Voronoi_volume_A3": 12.8, "from_the_nearest_Si_site_A": 0.29, "Bader_charge_e": -0.4}, "emptiest_Si_site_before_it_was_emptied": {"height_A": 1.23, "neighbours_A": {"Si": [2.45, 2.5, 2.61, 2.68, 2.73], "Mo": [2.47, 2.61, 2.61, 2.67]}, "next_atom_beyond_those_A": 3.04, "Voronoi_volume_A3": 13.9}, "nearest_atom_to_that_site_now_A": 2.27, "Cu_to_that_A": 4.06, "over_the_lowest_form_eV": {"r²SCAN": 0.74}}, {"form": "F", "Cu": {"height_A": 0.18, "neighbours_A": {"Si": [2.43, 2.54, 2.56, 2.71, 2.76, 3.04], "Mo": [2.67, 2.74, 2.79, 2.86, 3.03]}, "next_atom_beyond_those_A": 3.31, "Voronoi_volume_A3": 15.1, "from_the_nearest_Si_site_A": 0.19, "Bader_charge_e": -0.04}, "emptiest_Si_site_before_it_was_emptied": {"height_A": 2.45, "neighbours_A": {"Si": [2.57, 2.59, 2.65, 2.66, 2.77, 3.07, 3.18, 3.2, 3.22], "Mo": [2.58, 2.61, 2.62, 2.62, 2.74]}, "next_atom_beyond_those_A": 4.1, "Voronoi_volume_A3": 13.9}, "nearest_atom_to_that_site_now_A": 2.48, "Cu_to_that_A": 5.11, "over_the_lowest_form_eV": {"r²SCAN": 0.84}}, {"form": "G", "Cu": {"height_A": 1.12, "neighbours_A": {"Si": [2.25, 2.49, 2.58, 2.58], "Mo": [2.61, 2.68, 2.69, 2.71]}, "next_atom_beyond_those_A": 3.02, "Voronoi_volume_A3": 14.8, "from_the_nearest_Si_site_A": 0.12, "Bader_charge_e": -0.29}, "emptiest_Si_site_before_it_was_emptied": {"height_A": 0.0, "neighbours_A": {"Si": [2.55, 2.68, 2.68, 2.73, 2.73], "Mo": [2.62, 2.62, 2.68, 2.77]}, "next_atom_beyond_those_A": 3.2, "Voronoi_volume_A3": 15.3}, "nearest_atom_to_that_site_now_A": 2.29, "Cu_to_that_A": 2.68, "over_the_lowest_form_eV": {"r²SCAN": 1.02}}, {"form": "H", "Cu": {"height_A": 0.23, "neighbours_A": {"Si": [2.38, 2.52, 2.55, 2.76, 2.9, 2.91], "Mo": [2.66, 2.74, 2.8, 2.84, 2.98]}, "next_atom_beyond_those_A": 3.33, "Voronoi_volume_A3": 15.0, "from_the_nearest_Si_site_A": 0.25, "Bader_charge_e": -0.06}, "emptiest_Si_site_before_it_was_emptied": {"height_A": 1.99, "neighbours_A": {"Si": [2.41, 2.57, 2.61, 2.62, 2.65], "Mo": [2.58, 2.59, 2.6, 2.64, 2.65]}, "next_atom_beyond_those_A": 3.22, "Voronoi_volume_A3": 13.3}, "nearest_atom_to_that_site_now_A": 2.01, "Cu_to_that_A": 4.65, "over_the_lowest_form_eV": {"r²SCAN": 1.09}}], "main_hops": [{"hop": 1, "between_forms": ["G", "D"], "atoms_that_move_A": [["Cu", 2.6]], "Cu_at_the_top": {"height_A": 0.78, "neighbours_A": {"Si": [2.18], "Mo": [2.41, 2.57, 2.61]}, "next_atom_beyond_those_A": 3.07, "Voronoi_volume_A3": 17.6, "Bader_charge_e": -0.32}, "top_over_its_two_ends_eV": {"r²SCAN": [0.25, 1.02]}, "top_over_the_lowest_form_eV": {"r²SCAN": 1.27}}, {"hop": 2, "between_forms": ["one that isn't listed", "one that isn't listed"], "atoms_that_move_A": [["Si", 2.35]], "Si_at_the_top": {"height_A": 0.93, "neighbours_A": {"Si": [2.25], "Cu": [2.26], "Mo": [2.45, 2.62, 2.66, 2.77]}, "next_atom_beyond_those_A": 3.18, "Voronoi_volume_A3": 16.2, "Bader_charge_e": -0.19}, "top_over_the_lowest_form_eV": {"r²SCAN": 1.4}}, {"hop": 3, "between_forms": ["one that isn't listed", "one that isn't listed"], "atoms_that_move_A": [["Cu", 2.05]], "Cu_at_the_top": {"height_A": 0.33, "neighbours_A": {"Si": [2.37, 2.6, 2.81, 3.03], "Mo": [2.48, 2.5, 2.9]}, "next_atom_beyond_those_A": 3.05, "Voronoi_volume_A3": 17.0, "Bader_charge_e": -0.0}, "top_over_the_lowest_form_eV": {"r²SCAN": 1.43}}, {"hop": 4, "between_forms": ["C", "E"], "atoms_that_move_A": [["Cu", 1.87]], "Cu_at_the_top": {"height_A": 0.01, "neighbours_A": {"Si": [2.22, 2.22]}, "next_atom_beyond_those_A": 2.49, "Voronoi_volume_A3": 13.5, "Bader_charge_e": -0.38}, "top_over_its_two_ends_eV": {"r²SCAN": [1.26, 0.76]}, "top_over_the_lowest_form_eV": {"r²SCAN": 1.5}}, {"hop": 5, "between_forms": ["one that isn't listed", "F"], "atoms_that_move_A": [["Si", 2.49]], "Si_at_the_top": {"height_A": 0.87, "neighbours_A": {"Si": [2.24, 2.34], "Mo": [2.42, 2.5, 2.53]}, "next_atom_beyond_those_A": 2.86, "Voronoi_volume_A3": 15.9, "Bader_charge_e": -0.27}, "top_over_the_lowest_form_eV": {"r²SCAN": 1.67}}, {"hop": 6, "between_forms": ["H", "F"], "atoms_that_move_A": [["Si", 2.32]], "Si_at_the_top": {"height_A": 2.1, "neighbours_A": {"Mo": [2.41, 2.42, 2.47, 2.48], "Si": [2.67]}, "next_atom_beyond_those_A": 3.15, "Voronoi_volume_A3": 17.3, "Bader_charge_e": -0.08}, "top_over_its_two_ends_eV": {"r²SCAN": [0.66, 0.92]}, "top_over_the_lowest_form_eV": {"r²SCAN": 1.75}}], "lowest_route_along_[1-20]": {"hops_in_a_repeat": 16, "repeat_A": {"[1-20]": 7.16, "[21-5]": 0.0}, "highest_hop": 4, "migration_barrier_eV": {"r²SCAN": 1.5, "PBEsol": 1.37, "RPBE": 1.41}}, "lowest_route_along_[21-5]": {"hops_in_a_repeat": 8, "repeat_A": {"[1-20]": 2.15, "[21-5]": 3.97}, "highest_hop": 6, "migration_barrier_eV": {"r²SCAN": 1.75, "PBEsol": 1.71, "RPBE": 1.6}}}], "result": {"along [1-20]": {"migration_barrier_eV": {"r²SCAN": 1.5, "PBEsol": 1.37, "RPBE": 1.41}}, "along [21-5]": {"migration_barrier_eV": {"r²SCAN": 1.75, "PBEsol": 1.71, "RPBE": 1.6}}, "segregation_energy_eV_negative_if_bound": {"r²SCAN": -1.89, "PBEsol": -1.75, "RPBE": -1.62}, "easiest_direction_less_the_perfect_crystal_eV": {"r²SCAN": 0.91, "PBEsol": 0.85, "RPBE": 0.92}, "log10_rates": {"about": "The common logarithm of (kT/h) exp(−E/kT), per second, with that migration barrier as E. The prefactor is assumed, and entropies and correlation are left out, so it may be off by a few powers of ten. It's for a defect that is already there.", "at_100_C": {"easiest direction": {"r²SCAN": -7.4, "PBEsol": -5.6, "RPBE": -6.2, "spread": 1.8}}, "at_400_C": {"easiest direction": {"r²SCAN": 1.9, "PBEsol": 2.9, "RPBE": 2.6, "spread": 1.0}}}}, "structures": {"of": "Cu in place of Si, with one Si vacancy, at the boundary, relaxed in r²SCAN", "cell_A": [[9.3072, 3.9741, 0.0], [-2.8638, 7.9482, 0.0], [0.0, 0.0, 25.7905]], "boundary_at_z_A": 12.9, "symbols": "Mo Mo Mo Mo Mo Mo Mo Mo Mo Si Si Si Si Si Si Si Si Si Si Si Si Si Si Si Si Si Si Mo Mo Mo Mo Mo Mo Mo Mo Mo Mo Mo Mo Mo Mo Mo Mo Mo Mo Mo Mo Mo Mo Mo Mo Mo Mo Mo Mo Mo Mo Mo Mo Mo Mo Mo Mo Mo Mo Mo Mo Mo Mo Mo Mo Mo Si Si Si Si Si Si Si Si Si Si Si Si Si Si Si Si Si Si Si Si Si Si Si Si Si Si Si Si Si Si Si Si Si Si Si Si Si Si Si Si Si Si Si Si Si Si Si Si Si Si Si Si Si Si Si Si Si Si Si Si Si Si Si Si Si Si Si Si Si Si Si Si Si Si Si Si Si Si Si Si Si Si Si Si Si Si Si Si Cu", "lowest_form_A": [[2.23, -1.09, 0.0], [6.46, -0.9, 1.56], [6.46, -0.9, 24.23], [4.38, 2.89, 0.0], [8.61, 3.08, 1.56], [8.61, 3.08, 24.23], [6.52, 6.86, 0.0], [10.75, 7.05, 1.56], [10.75, 7.05, 24.23], [2.42, 1.41, 0.0], [4.62, 0.12, 0.0], [4.27, -2.28, 1.23], [1.44, 0.48, 1.99], [1.44, 0.48, 23.8], [4.27, -2.28, 24.56], [4.56, 5.38, 0.0], [6.77, 4.1, 0.0], [6.42, 1.69, 1.23], [3.59, 4.45, 1.99], [3.59, 4.45, 23.8], [6.42, 1.69, 24.56], [6.71, 9.36, 0.0], [8.92, 8.07, 0.0], [8.56, 5.66, 1.23], [5.74, 8.43, 1.99], [5.74, 8.43, 23.8], [8.56, 5.66, 24.56], [3.57, -0.66, 2.95], [0.71, -0.4, 4.33], [5.0, -0.14, 5.76], [2.13, 0.11, 7.16], [6.42, 0.37, 8.56], [3.57, 0.62, 9.96], [0.63, 0.87, 11.39], [5.04, 1.12, 12.9], [0.71, 0.93, 14.43], [3.63, 0.66, 15.85], [6.48, 0.4, 17.21], [2.17, 0.14, 18.63], [5.04, -0.12, 20.03], [0.73, -0.39, 21.46], [3.58, -0.65, 22.84], [5.71, 3.32, 2.94], [2.86, 3.57, 4.34], [7.15, 3.83, 5.75], [4.28, 4.09, 7.15], [8.56, 4.35, 8.55], [5.72, 4.59, 9.95], [2.84, 4.82, 11.35], [7.06, 5.06, 12.89], [2.91, 4.86, 14.44], [5.78, 4.64, 15.84], [8.63, 4.38, 17.21], [4.33, 4.11, 18.64], [7.19, 3.85, 20.03], [2.88, 3.58, 21.46], [5.73, 3.33, 22.84], [7.86, 7.29, 2.94], [5.0, 7.55, 4.33], [9.3, 7.81, 5.76], [6.42, 8.06, 7.14], [10.73, 8.32, 8.57], [7.86, 8.55, 9.94], [4.94, 8.81, 11.32], [9.33, 8.95, 12.92], [5.07, 8.86, 14.42], [7.92, 8.62, 15.83], [10.78, 8.35, 17.22], [6.47, 8.09, 18.64], [9.33, 7.83, 20.03], [5.03, 7.56, 21.46], [7.88, 7.3, 22.84], [3.61, 1.92, 2.46], [5.7, 0.74, 3.43], [5.73, -1.8, 3.86], [2.84, 1.01, 4.85], [2.86, -1.54, 5.27], [5.0, -2.72, 6.24], [2.13, 2.69, 6.72], [4.27, 1.51, 7.65], [4.27, -1.05, 8.11], [1.39, 1.75, 9.08], [1.4, -0.79, 9.57], [3.45, -1.92, 10.58], [5.73, -0.5, 10.93], [2.87, 2.18, 11.7], [4.71, -1.38, 12.9], [2.95, 2.24, 14.11], [5.79, -0.47, 14.84], [3.58, -1.91, 15.28], [1.48, -0.74, 16.22], [1.46, 1.8, 16.72], [4.34, -1.02, 17.69], [4.32, 1.53, 18.13], [2.18, 2.72, 19.08], [5.04, -2.7, 19.56], [2.89, -1.52, 20.52], [2.88, 1.02, 20.94], [5.75, -1.78, 21.93], [5.72, 0.74, 22.36], [3.62, 1.92, 23.33], [5.76, 5.89, 2.46], [7.85, 4.71, 3.43], [7.88, 2.18, 3.86], [5.0, 4.98, 4.84], [5.01, 2.44, 5.27], [7.15, 1.26, 6.23], [4.28, 6.67, 6.7], [6.42, 5.49, 7.65], [6.44, 2.93, 8.09], [3.54, 5.74, 9.07], [3.58, 3.2, 9.5], [5.67, 2.04, 10.46], [7.87, 3.47, 10.87], [5.02, 6.24, 11.67], [6.96, 2.59, 12.88], [4.71, 3.8, 12.84], [5.12, 6.28, 14.1], [7.94, 3.5, 14.86], [5.74, 2.06, 15.31], [3.65, 3.24, 16.29], [3.62, 5.78, 16.72], [6.49, 2.96, 17.69], [6.47, 5.51, 18.13], [4.33, 6.69, 19.09], [7.19, 1.28, 19.56], [5.04, 2.46, 20.52], [5.03, 5.0, 20.95], [7.9, 2.19, 21.93], [7.87, 4.72, 22.36], [5.77, 5.9, 23.34], [7.9, 9.86, 2.46], [9.99, 8.68, 3.44], [10.02, 6.15, 3.86], [7.14, 8.96, 4.85], [7.16, 6.42, 5.27], [9.29, 5.24, 6.23], [6.43, 10.64, 6.71], [8.57, 9.46, 7.67], [8.57, 6.93, 8.14], [5.73, 9.72, 9.1], [5.73, 7.19, 9.49], [7.82, 6.02, 10.48], [10.01, 7.42, 10.91], [8.98, 6.56, 12.91], [6.92, 7.99, 12.72], [7.35, 10.29, 13.85], [10.08, 7.47, 14.86], [7.89, 6.04, 15.31], [5.8, 7.23, 16.28], [5.78, 9.76, 16.7], [8.63, 6.96, 17.68], [8.62, 9.49, 18.11], [6.48, 10.66, 19.08], [9.33, 5.25, 19.55], [7.19, 6.43, 20.52], [7.17, 8.97, 20.94], [10.05, 6.16, 21.93], [10.01, 8.69, 22.35], [7.92, 9.87, 23.33], [2.62, -0.19, 12.79]], "top_of_the_easiest_route_A": [[2.23, -1.09, 0.0], [6.46, -0.9, 1.56], [6.46, -0.9, 24.23], [4.38, 2.89, 0.0], [8.61, 3.08, 1.56], [8.61, 3.08, 24.23], [6.52, 6.86, 0.0], [10.75, 7.05, 1.56], [10.75, 7.05, 24.23], [2.42, 1.41, 0.0], [4.62, 0.12, 0.0], [4.27, -2.28, 1.23], [1.44, 0.48, 1.99], [1.44, 0.48, 23.8], [4.27, -2.28, 24.56], [4.56, 5.38, 0.0], [6.77, 4.1, 0.0], [6.42, 1.69, 1.23], [3.59, 4.45, 1.99], [3.59, 4.45, 23.8], [6.42, 1.69, 24.56], [6.71, 9.36, 0.0], [8.92, 8.07, 0.0], [8.56, 5.66, 1.23], [5.74, 8.43, 1.99], [5.74, 8.43, 23.8], [8.56, 5.66, 24.56], [3.57, -0.66, 2.94], [0.71, -0.4, 4.33], [5.0, -0.14, 5.75], [2.13, 0.12, 7.14], [6.42, 0.38, 8.56], [3.58, 0.63, 9.94], [0.69, 0.8, 11.3], [4.91, 1.1, 12.89], [0.77, 0.83, 14.49], [3.64, 0.66, 15.84], [6.49, 0.4, 17.2], [2.18, 0.13, 18.65], [5.04, -0.13, 20.03], [0.73, -0.39, 21.46], [3.58, -0.65, 22.84], [5.72, 3.32, 2.94], [2.86, 3.58, 4.33], [7.15, 3.84, 5.76], [4.27, 4.1, 7.14], [8.57, 4.35, 8.56], [5.72, 4.59, 9.95], [2.77, 4.84, 11.32], [7.2, 5.07, 12.93], [2.92, 4.88, 14.41], [5.78, 4.64, 15.84], [8.63, 4.36, 17.23], [4.32, 4.11, 18.64], [7.18, 3.85, 20.03], [2.88, 3.58, 21.46], [5.73, 3.32, 22.84], [7.86, 7.29, 2.95], [5.0, 7.55, 4.33], [9.29, 7.81, 5.75], [6.42, 8.06, 7.16], [10.71, 8.33, 8.55], [7.85, 8.58, 9.96], [4.96, 8.84, 11.41], [9.21, 9.15, 12.9], [5.04, 8.83, 14.38], [7.92, 8.6, 15.85], [10.78, 8.35, 17.22], [6.47, 8.08, 18.64], [9.34, 7.82, 20.03], [5.03, 7.56, 21.46], [7.88, 7.3, 22.84], [3.61, 1.92, 2.45], [5.7, 0.74, 3.43], [5.73, -1.79, 3.85], [2.85, 1.01, 4.84], [2.86, -1.53, 5.26], [5.0, -2.71, 6.22], [2.13, 2.7, 6.7], [4.28, 1.52, 7.65], [4.29, -1.03, 8.09], [1.4, 1.77, 9.06], [1.44, -0.77, 9.48], [3.51, -1.92, 10.47], [5.73, -0.5, 10.88], [4.78, -1.38, 12.88], [2.57, -0.17, 12.86], [2.94, 2.29, 14.1], [5.78, -0.48, 14.85], [3.59, -1.91, 15.28], [1.51, -0.75, 16.3], [1.47, 1.79, 16.73], [4.34, -1.01, 17.69], [4.33, 1.53, 18.13], [2.18, 2.71, 19.09], [5.04, -2.7, 19.56], [2.9, -1.52, 20.53], [2.88, 1.02, 20.95], [5.75, -1.79, 21.93], [5.72, 0.74, 22.36], [3.62, 1.92, 23.34], [5.76, 5.89, 2.46], [7.85, 4.71, 3.44], [7.88, 2.18, 3.86], [5.0, 4.99, 4.85], [5.01, 2.45, 5.27], [7.14, 1.27, 6.24], [4.28, 6.67, 6.71], [6.42, 5.49, 7.67], [6.42, 2.96, 8.14], [3.58, 5.76, 9.11], [3.58, 3.23, 9.49], [5.67, 2.05, 10.49], [7.86, 3.48, 10.92], [4.8, 4.04, 12.66], [6.82, 2.63, 12.93], [2.84, 2.26, 11.67], [5.14, 6.23, 13.94], [7.94, 3.51, 14.87], [5.74, 2.06, 15.3], [3.66, 3.25, 16.27], [3.62, 5.77, 16.7], [6.48, 2.97, 17.68], [6.47, 5.5, 18.12], [4.33, 6.68, 19.08], [7.18, 1.27, 19.55], [5.04, 2.45, 20.52], [5.03, 5.0, 20.94], [7.9, 2.19, 21.93], [7.86, 4.72, 22.36], [5.77, 5.9, 23.34], [7.9, 9.86, 2.46], [9.99, 8.69, 3.43], [10.02, 6.15, 3.86], [7.14, 8.96, 4.85], [7.15, 6.42, 5.27], [9.29, 5.24, 6.23], [6.42, 10.65, 6.71], [8.56, 9.46, 7.65], [8.56, 6.91, 8.1], [5.68, 9.7, 9.08], [5.7, 7.16, 9.57], [7.78, 6.03, 10.62], [9.96, 7.48, 10.84], [7.18, 10.22, 11.67], [7.01, 7.7, 12.85], [7.22, 10.23, 14.12], [10.02, 7.49, 14.93], [7.91, 6.04, 15.22], [5.8, 7.19, 16.24], [5.75, 9.73, 16.72], [8.62, 6.92, 17.7], [8.62, 9.47, 18.14], [6.47, 10.66, 19.08], [9.33, 5.24, 19.56], [7.19, 6.43, 20.52], [7.17, 8.97, 20.94], [10.05, 6.16, 21.93], [10.01, 8.69, 22.36], [7.92, 9.87, 23.34], [0.4, 2.7, 12.89]]}, "run_times": ["search for forms and paths on the learned potential PET-MAD (161 atoms): 1,938 s on 16 vCPUs (AMD EPYC).", "force constants on the learned potential PET-MAD, from which DFT's optimiser starts, 12 runs (161 atoms): 39 to 383 s each on 8 vCPUs (AMD EPYC, Intel Xeon).", "r²SCAN relaxations of forms, paths and saddles in the DFT code, 14 runs (161 atoms): 10 to 196 s each on one H100.", "search for forms and paths on the learned potential PET-MAD, 13 runs (80 to 161 atoms): 2 to 2,312 s each on 8 vCPUs (AMD EPYC, Intel Xeon).", "r²SCAN single point, with a search for lower electronic states, in the DFT code, 16 runs (161 to 432 atoms): 33 to 106 s each on one H100.", "PBEsol stresses of the perfect crystal, for its lattice, in the DFT code (3 atoms): 20 s on 16 vCPUs (AMD EPYC).", "PBEsol single point, with a search for lower electronic states, in the DFT code, 7 runs (161 to 432 atoms): 17 to 31 s each on one H100.", "RPBE stresses of the perfect crystal, for its lattice, in the DFT code (3 atoms): 19 s on 16 vCPUs (AMD EPYC).", "RPBE single point, with a search for lower electronic states, in the DFT code, 7 runs (161 to 432 atoms): 18 to 39 s each on one H100.", "r²SCAN single point, with a search for lower electronic states, in the DFT code (162 atoms): 27 s on one H200.", "r²SCAN relaxations of forms, paths and saddles in the DFT code, 7 runs (80 atoms): 67 to 539 s each on 8 vCPUs (AMD EPYC 9755).", "r²SCAN single point, with a search for lower electronic states, in the DFT code, 8 runs (80 to 81 atoms): 231 to 558 s each on 8 vCPUs (AMD EPYC, AMD EPYC 9755).", "PBEsol single point, with a search for lower electronic states, in the DFT code, 4 runs (80 to 81 atoms): 138 to 176 s each on 8 vCPUs (AMD EPYC, AMD EPYC 9755).", "RPBE single point, with a search for lower electronic states, in the DFT code, 4 runs (80 to 81 atoms): 97 to 242 s each on 8 vCPUs (AMD EPYC, AMD EPYC 9755, Intel Xeon).", "r²SCAN relaxation (80 atoms): 80 s on 8 vCPUs (AMD EPYC 9755).", "rev-vdW-DF2 stresses of the perfect crystal, for its lattice, in the DFT code (3 atoms): 36 s on 16 vCPUs (Intel Xeon).", "rev-vdW-DF2 single point, with a search for lower electronic states, in the DFT code, 2 runs (80 to 81 atoms): 126 to 254 s each on 8 vCPUs (AMD EPYC, AMD EPYC 9755).", "r²SCAN relaxation (431 atoms): 24 s on one H100.", "rev-vdW-DF2 single point, with a search for lower electronic states, in the DFT code, 2 runs (431 to 432 atoms): 31 to 35 s each on one H100."]}